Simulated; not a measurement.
{"material": "Fm-3m NdTe(100) on 4H SiC(0001)A", "family": "metals on semiconductors and insulators", "design": {"substrate": "SiC 4H", "film": "NdTe", "fit": 1}, "method": "One abrupt interface between two stoichiometric slabs in vacuum, at 0 K, with the film strained to the substrate. Indices are on the axes of each space group's standard setting. Each crystal was relaxed beforehand in r²SCAN+rVV10 in VASP. The learned potential PET-MAD ranked its faces and endings, and with D3 chose the arrangement, and but for magnetic metals and some other magnets set the film's thinning and inner displacements and each slab's far face, which DFT holds as they are. r²SCAN+rVV10 in our DFT code (PAW, 480 eV, dipole correction) relaxed up to 6 Å on each side of the interface, and the same atoms of each slab alone, for up to three pairs of endings. The values are those of the pair with the highest work of separation less the cost of its two cuts, which is the potential's less what the bare slabs gain in DFT. Band edges are those of the unstrained bulk crystals in HSE06, plus any spin–orbit shift from r²SCAN in VASP, lined up by the atoms' potentials in each slab's middle, and followed to the interface along any field there.", "check_against_measurements": {"summary": "The barriers were compared with published measurements on 249 pairs, whatever face was measured and with a pair's two barriers related by its measured gap, and were 0.45 eV off for electrons and 0.53 for holes (root mean square), with the largest misses on wide gaps. Their differences between two substrates under one metal beat predicting none, though for electrons only narrowly without the gaps of over 5 eV, but those between two metals on one substrate didn't: they were 0.44 eV off against 0.38, though 70% of those measured at 0.2 eV or more had the right sign. The works were compared with those of 62 pairs, mostly from liquid drops on ceramics or glass and then raised by 28% (the median by which the solid metals' calculated surface energies exceed their liquids' measured surface tensions), and were 0.76 J/m² too high on average, most of all on nitrides, SiC and diamond, and their differences were worse than predicting none (1.04 against 0.54 J/m²). The dipole is unchecked. Where two metals' barriers were calculated to differ by 0.65 eV or more, the measured difference was typically a third of that, so a ranking of metals is the calculation's, and may not hold in real contacts. The 25 electron barriers that were calculated at 0.6 eV or less, with 1.5 eV or more for holes, were 0.5 eV too low on average. About a fifth of the library was added after this comparison: most of its magnets, ordered alloys and semimetals, every crystal of over 24 atoms, and those with Pr, Nd or a noble gas. Eleven electron barriers with those metals, seven of them Cr's, were then 0.77 eV off, or 0.43 without Cr on BN, which was 2.2 eV too low. Three more were stopped unfinished.", "properties": {"electron barrier": {"bar": "missed, with an error in a change of substrate of 0.63 eV, against a bar of 0.40 and 1.31 for predicting no change", "least_change_taken_as_resolved": "0.65 eV"}, "hole barrier": {"bar": "missed, with an error in a change of substrate of 0.80 eV, against a bar of 0.40 and 1.71 for predicting no change", "least_change_taken_as_resolved": "0.8 eV"}}, "failed": {"a barrier's change between two metals on one substrate": "an error of 0.44 eV, against a bar of 0.40 and 0.38 for predicting no change", "work of separation": "an error in a change of 1.04 J/m², against a bar of 0.45 and 0.54 for predicting no change"}}, "known_limit": "Against measurements of liquid metals on crystals with a gap, this method's works of separation did worse than predicting no change. They are those of ideal, clean faces, and can be many times the measured ones, above all on diamond, SiC and nitrides.", "warnings": ["The 4f electrons of Nd are held in the core, as for a trivalent atom, by pslibrary's PAW files with an added f projector that was set by agreement with VASP.", "Nothing tests how far the two crystals would react in time, or whether this interface could be grown. Other faces, endings or oxygen contents can give very different values."], "caution": "Some of these results are doubtful; see the notes after them.", "substrate": {"formula": "SiC", "space_group": "P6_3mc (4H)", "lattice_lengths_A": [3.074, 3.074, 10.063], "face": "(0001)A", "cells_in_the_ending": 4, "outer_planes_before_relaxing": "Si₃, C₄ at 0.6 Å, Si₄ at 2.5 Å", "on_the_relaxed_bare_face": "each element's outermost atom lies at a depth of 0.0 Å for Si and 0.2 Å for C", "hse06_gap_eV": 3.14, "r2scan_rvv10_gap_without_spin_orbit_coupling_eV": 2.57, "spin_orbit_coupling_included": false, "bare_ionisation_energy_eV": 5.19, "bare_electron_affinity_eV": 2.05}, "film": {"formula": "NdTe", "space_group": "Fm-3m", "lattice_lengths_A": [6.339, 6.339, 6.339], "face": "(100)", "cells_in_the_ending": 1, "outer_planes_before_relaxing": "NdTe, NdTe at 3.2 Å", "on_the_relaxed_bare_face": "each element's outermost atom lies at a depth of 0.0 Å for Te and 0.6 Å for Nd", "note": "The lattice lengths are the unstrained crystal's, and the bare levels the strained film's.", "bare_work_function_eV": 3.15}, "fit": "5 cells of NdTe(100) on 12 of SiC(0001)A, with [001] along [11-20], in 98.2 Å² and 280 atoms; the film is strained by +0.8% and −3.0% in the plane and +0.5% along its normal", "values": {"electron_barrier_eV": 1.5, "hole_barrier_eV": 1.65, "work_of_separation_J_per_m2": 2.3, "shortest_distance_across_A": 2.35, "interface_dipole_eV": -0.4}, "standard_errors": {}, "definitions": {"electron_barrier_eV": "The substrate's conduction edge less the Fermi level.", "hole_barrier_eV": "The Fermi level less the substrate's valence edge.", "work_of_separation_J_per_m2": "The energy to part the interface into two relaxed slabs, with the film still strained.", "shortest_distance_across_A": "The shortest distance between an atom of the substrate and one of the film.", "interface_dipole_eV": "How far joining raises the film's levels against the substrate's, from where a common vacuum level puts them."}, "search": ["the learned potential PET-MAD, with D3's dispersion, relaxed 30 placings of 3 pairs of endings, and has a work of separation of 1.90 J/m² for this one", "SiC(0001)A is made neutral by a partly filled outer plane, and ends, before relaxing and in 4 cells of its face, in Si₃, C₄ at 0.6 Å, Si₄ at 2.5 Å", "NdTe ends, before relaxing and in one cell of its face, in NdTe, NdTe at 3.2 Å", "the potential has no spin, and was given La in place of Nd"], "other_endings": ["in the same DFT with SiC ending in C, Si₄ at 1.9 Å, C₄ at 2.5 Å, which ranks 0.80 J/m² behind: electron barrier 1.43 eV, hole barrier 1.71 eV, dipole −2.43 eV and work of separation 1.63 J/m², with a bare ionisation energy of 7.29 eV for SiC and Te–C nearest across (its joined cell's furthest atom, of C, moved 1.99 Å; less sure, for a field in a slab, states deep in a bare slab's gap, a rearranged joined cell and a rearranged bare slab)", "in the same DFT with SiC ending in C, Si₄ at 1.9 Å, C₄ at 2.5 Å, which ranks 0.93 J/m² behind: electron barrier 1.41 eV, hole barrier 1.73 eV, dipole −2.75 eV and work of separation 1.63 J/m², with a bare ionisation energy of 7.63 eV for SiC and Te–C nearest across (its joined cell's furthest atom, of C, moved 1.98 Å; less sure, for a field in a slab, states deep in a bare slab's gap, a rearranged joined cell and a rearranged bare slab)"], "bonding": "shortest distance across 2.35 Å (Nd–C, the film's atom first); contacts within 1.17 times their covalent radii and 0.7 Å of both atoms' shortest: Nd–C 9.2 per nm² at 2.35–2.49 Å, Te–Si 2.0 per nm² at 2.86–2.91 Å, Nd–Si 3.1 per nm² at 3.08–3.30 Å", "structure": {"cell_A": [[6.148, 0.0, 0.0], [-3.074, 15.973, 0.0], [0.0, 0.0, 50.4]], "symbols": "Si C C C C Si Si Si Si C C C C Si Si Si Si C C C C Si Si Si Si C C C C Si Si Si Si C C C C Si Si Si Si C C C C Si Si Si Si C C C C Si Si Si Si C C C C Si Si Si Si C C C C Si Si Si Si C C C C Si Si Si Si C C C C Si Si Si Si C C C C Si Si Si Si C C C C Si Si Si Si C C C C Si Si Si Si C C C C Si Si Si Si C C C C Si Si Si Si C C C C Si Si Si Si C C C C Si Si Si Si C C C C Si Si Si Si C C C C Si Si Si Si C C C C Si Si Si Si C C C C Si Si Si Si C C C C Si Si Si Si C C C C Si Si Si Si C C C C Si Si Si Si C C C C Si Si Si Si C C C C Si Si Si Si C C C C Si Si Si Si C C C C Si Si Si Si C C C C Si Si Si Nd Te Nd Te Nd Te Nd Te Nd Te Nd Te Nd Te Nd Te Nd Te Nd Te Nd Te Nd Te Nd Te Nd Te Nd Te Nd Te Nd Te Nd Te Nd Te Nd Te", "substrate_atoms": 240, "positions_from_the_learned_potential_A": [[3.07, 1.77, 6.58], [4.51, 0.94, 7.51], [3.07, 3.44, 7.51], [1.63, 0.94, 7.51], [-0.0, 3.55, 7.65], [3.07, 15.97, 7.86], [4.69, 2.71, 8.2], [-0.0, 15.87, 8.2], [1.45, 2.71, 8.2], [3.07, 15.97, 9.91], [4.6, 2.66, 10.08], [3.07, 0.01, 10.08], [1.54, 2.66, 10.08], [1.55, 4.44, 10.65], [3.07, 1.77, 10.68], [4.6, 4.44, 10.65], [-0.0, 1.76, 10.65], [1.54, 4.44, 12.55], [3.07, 1.77, 12.55], [4.61, 4.44, 12.55], [-0.0, 1.77, 12.55], [0.0, 0.0, 13.17], [4.61, 2.66, 13.17], [3.07, -0.0, 13.17], [1.54, 2.66, 13.17], [0.0, 0.0, 15.06], [4.61, 2.66, 15.06], [3.07, -0.0, 15.06], [1.54, 2.66, 15.06], [4.61, 0.89, 15.69], [3.07, 3.55, 15.69], [1.54, 0.89, 15.69], [-0.0, 3.55, 15.69], [4.61, 0.89, 17.58], [3.07, 3.55, 17.58], [1.54, 0.89, 17.58], [-0.0, 3.55, 17.58], [0.0, 0.0, 18.21], [4.61, 2.66, 18.21], [3.07, -0.0, 18.21], [1.54, 2.66, 18.21], [0.0, 0.0, 20.09], [4.61, 2.66, 20.09], [3.07, -0.0, 20.09], [1.54, 2.66, 20.09], [1.54, 4.44, 20.72], [3.07, 1.77, 20.72], [4.61, 4.44, 20.72], [-0.0, 1.77, 20.72], [1.54, 4.44, 22.61], [3.07, 1.77, 22.61], [4.61, 4.44, 22.61], [-0.0, 1.77, 22.61], [0.0, 0.0, 23.24], [4.61, 2.66, 23.24], [3.07, -0.0, 23.24], [1.54, 2.66, 23.24], [0.0, 0.0, 25.12], [4.61, 2.66, 25.12], [3.07, -0.0, 25.12], [1.54, 2.66, 25.12], [4.61, 0.88, 25.75], [3.07, 3.55, 25.75], [1.53, 0.88, 25.76], [0.0, 3.55, 25.76], [4.59, 0.88, 27.66], [3.07, 3.55, 27.65], [1.52, 0.88, 27.65], [0.01, 3.55, 27.66], [3.04, 15.97, 28.32], [4.61, 2.65, 28.22], [-0.02, 15.96, 28.29], [1.54, 2.66, 28.3], [3.02, 15.96, 30.21], [4.63, 2.65, 30.17], [-0.04, 15.95, 30.18], [1.56, 2.6, 30.15], [3.07, 1.73, 30.58], [4.68, 4.48, 30.4], [0.05, 1.73, 30.81], [-0.0, 7.1, 6.58], [1.44, 6.26, 7.51], [-0.0, 8.76, 7.51], [4.7, 6.27, 7.51], [3.07, 8.87, 7.65], [3.07, 5.32, 7.86], [1.62, 8.03, 8.2], [-0.0, 5.22, 8.2], [4.52, 8.04, 8.2], [3.07, 5.32, 9.91], [1.53, 7.98, 10.08], [-0.0, 5.33, 10.08], [-1.53, 7.98, 10.08], [-1.53, 9.77, 10.65], [-0.0, 7.1, 10.68], [1.52, 9.77, 10.65], [3.07, 7.09, 10.65], [-1.54, 9.76, 12.55], [-0.0, 7.1, 12.55], [1.54, 9.76, 12.55], [3.07, 7.1, 12.55], [3.07, 5.32, 13.17], [1.54, 7.99, 13.17], [-0.0, 5.32, 13.17], [4.61, 7.99, 13.17], [3.07, 5.32, 15.06], [1.54, 7.99, 15.06], [-0.0, 5.32, 15.06], [4.61, 7.99, 15.06], [1.54, 6.21, 15.69], [-0.0, 8.87, 15.69], [4.61, 6.21, 15.69], [3.07, 8.87, 15.69], [1.54, 6.21, 17.58], [-0.0, 8.87, 17.58], [4.61, 6.21, 17.58], [3.07, 8.87, 17.58], [3.07, 5.32, 18.21], [1.54, 7.99, 18.21], [-0.0, 5.32, 18.21], [4.61, 7.99, 18.21], [3.07, 5.32, 20.09], [1.54, 7.99, 20.09], [-0.0, 5.32, 20.09], [4.61, 7.99, 20.09], [-1.54, 9.76, 20.72], [-0.0, 7.1, 20.72], [1.54, 9.76, 20.72], [3.07, 7.1, 20.72], [-1.54, 9.76, 22.61], [-0.0, 7.1, 22.61], [1.54, 9.76, 22.61], [3.07, 7.1, 22.61], [3.07, 5.32, 23.24], [1.54, 7.99, 23.24], [-0.0, 5.32, 23.24], [4.61, 7.99, 23.24], [3.07, 5.32, 25.12], [1.54, 7.99, 25.12], [-0.0, 5.32, 25.12], [4.61, 7.99, 25.12], [1.54, 6.21, 25.74], [-0.0, 8.87, 25.75], [4.61, 6.22, 25.76], [3.08, 8.87, 25.75], [1.56, 6.22, 27.64], [0.01, 8.87, 27.64], [4.64, 6.22, 27.64], [3.09, 8.88, 27.65], [3.09, 5.34, 28.26], [1.55, 7.99, 28.23], [0.04, 5.34, 28.29], [-1.51, 8.0, 28.32], [3.17, 5.38, 30.15], [1.57, 8.01, 30.17], [0.06, 5.36, 30.16], [-1.49, 8.01, 30.18], [0.01, 7.11, 30.81], [1.48, 9.82, 30.53], [3.17, 7.14, 30.58], [3.07, 12.42, 6.58], [-1.64, 11.59, 7.51], [3.07, 14.09, 7.51], [1.63, 11.59, 7.51], [-0.0, 14.2, 7.65], [-0.0, 10.65, 7.86], [-1.46, 13.36, 8.2], [3.07, 10.55, 8.2], [1.45, 13.36, 8.2], [-0.0, 10.65, 9.91], [-1.55, 13.3, 10.08], [3.07, 10.66, 10.08], [1.54, 13.3, 10.08], [1.55, 15.09, 10.65], [3.07, 12.42, 10.68], [-1.55, 15.09, 10.65], [-0.0, 12.41, 10.65], [1.54, 15.09, 12.55], [3.07, 12.42, 12.55], [-1.54, 15.09, 12.55], [-0.0, 12.42, 12.55], [-0.0, 10.65, 13.17], [-1.54, 13.31, 13.17], [3.07, 10.65, 13.17], [1.54, 13.31, 13.17], [-0.0, 10.65, 15.06], [-1.54, 13.31, 15.06], [3.07, 10.65, 15.06], [1.54, 13.31, 15.06], [-1.54, 11.54, 15.69], [3.07, 14.2, 15.69], [1.54, 11.54, 15.69], [-0.0, 14.2, 15.69], [-1.54, 11.54, 17.58], [3.07, 14.2, 17.58], [1.54, 11.54, 17.58], [-0.0, 14.2, 17.58], [-0.0, 10.65, 18.21], [-1.54, 13.31, 18.21], [3.07, 10.65, 18.21], [1.54, 13.31, 18.21], [-0.0, 10.65, 20.09], [-1.54, 13.31, 20.09], [3.07, 10.65, 20.09], [1.54, 13.31, 20.09], [1.54, 15.09, 20.72], [3.07, 12.42, 20.72], [-1.54, 15.09, 20.72], [-0.0, 12.42, 20.72], [1.54, 15.09, 22.61], [3.07, 12.42, 22.61], [-1.54, 15.09, 22.61], [-0.0, 12.42, 22.61], [-0.0, 10.65, 23.24], [-1.54, 13.31, 23.24], [3.07, 10.65, 23.24], [1.54, 13.31, 23.24], [-0.0, 10.65, 25.12], [-1.54, 13.31, 25.12], [3.07, 10.65, 25.12], [1.54, 13.31, 25.12], [-1.54, 11.53, 25.73], [3.07, 14.2, 25.75], [1.54, 11.53, 25.74], [-0.0, 14.2, 25.74], [-1.55, 11.53, 27.62], [3.05, 14.2, 27.64], [1.52, 11.53, 27.62], [-0.01, 14.2, 27.63], [-0.02, 10.65, 28.26], [-1.55, 13.31, 28.17], [3.07, 10.65, 28.25], [1.52, 13.31, 28.25], [-0.04, 10.66, 30.12], [-1.57, 13.3, 30.07], [3.01, 10.68, 30.13], [1.49, 13.28, 30.1], [3.01, 12.43, 30.61], [-1.6, 15.1, 30.51], [-0.01, 12.4, 30.61], [3.57, 1.25, 43.32], [0.49, 1.25, 43.82], [0.5, 1.24, 40.43], [3.57, 1.24, 40.21], [3.46, 1.24, 37.05], [0.39, 1.22, 37.23], [0.3, 1.37, 34.08], [3.33, 1.77, 33.45], [3.57, 7.64, 43.32], [0.49, 7.64, 43.82], [0.5, 7.63, 40.43], [3.57, 7.63, 40.21], [3.49, 7.61, 37.03], [0.42, 7.67, 37.22], [0.39, 7.53, 34.05], [3.4, 7.11, 33.46], [0.49, 4.44, 43.32], [3.57, 4.44, 43.82], [3.57, 4.44, 40.43], [0.5, 4.44, 40.21], [0.41, 4.45, 37.14], [3.46, 4.43, 37.17], [1.68, 4.4, 31.82], [-0.31, 4.46, 34.17], [-2.58, 14.03, 43.32], [0.49, 14.03, 43.82], [0.5, 14.02, 40.43], [-2.58, 14.02, 40.21], [-2.47, 14.02, 36.82], [0.61, 14.01, 37.07], [1.4, 14.88, 31.92], [-1.95, 14.25, 33.57], [0.49, 10.83, 43.32], [3.57, 10.83, 43.82], [3.57, 10.83, 40.43], [0.5, 10.82, 40.21], [0.63, 10.83, 36.78], [3.7, 10.82, 37.09], [-1.65, 9.9, 31.91], [1.19, 10.62, 33.53]], "relaxed_positions_A": [[3.07, 1.77, 6.58], [4.51, 0.94, 7.51], [3.07, 3.44, 7.51], [1.63, 0.94, 7.51], [-0.0, 3.55, 7.65], [3.07, 15.97, 7.86], [4.69, 2.71, 8.2], [-0.0, 15.87, 8.2], [1.45, 2.71, 8.2], [3.07, 15.97, 9.91], [4.6, 2.66, 10.08], [3.07, 0.01, 10.08], [1.54, 2.66, 10.08], [1.55, 4.44, 10.65], [3.07, 1.77, 10.68], [4.6, 4.44, 10.65], [-0.0, 1.76, 10.65], [1.54, 4.44, 12.55], [3.07, 1.77, 12.55], [4.61, 4.44, 12.55], [0.0, 1.77, 12.55], [0.0, 0.0, 13.17], [4.61, 2.66, 13.17], [3.07, 0.0, 13.17], [1.54, 2.66, 13.17], [0.0, 0.0, 15.06], [4.61, 2.66, 15.06], [3.07, 0.0, 15.06], [1.54, 2.66, 15.06], [4.61, 0.89, 15.69], [3.07, 3.55, 15.69], [1.54, 0.89, 15.69], [0.0, 3.55, 15.69], [4.61, 0.89, 17.58], [3.07, 3.55, 17.58], [1.54, 0.89, 17.58], [0.0, 3.55, 17.58], [0.0, 0.0, 18.21], [4.61, 2.66, 18.21], [3.07, 0.0, 18.21], [1.54, 2.66, 18.21], [0.0, 0.0, 20.09], [4.61, 2.66, 20.09], [3.07, 0.0, 20.09], [1.54, 2.66, 20.09], [1.54, 4.44, 20.72], [3.07, 1.77, 20.72], [4.61, 4.44, 20.72], [0.0, 1.77, 20.72], [1.54, 4.44, 22.61], [3.07, 1.77, 22.61], [4.61, 4.44, 22.61], [0.0, 1.77, 22.61], [0.0, 0.0, 23.24], [4.61, 2.66, 23.24], [3.07, 0.0, 23.24], [1.54, 2.66, 23.24], [0.0, 0.0, 25.12], [4.61, 2.66, 25.12], [3.07, 0.0, 25.12], [1.54, 2.66, 25.12], [4.61, 0.88, 25.76], [3.07, 3.55, 25.75], [1.53, 0.88, 25.77], [0.0, 3.55, 25.75], [4.6, 0.88, 27.67], [3.08, 3.54, 27.64], [1.53, 0.88, 27.65], [0.01, 3.56, 27.65], [3.06, 15.98, 28.33], [4.62, 2.66, 28.23], [-0.02, 15.97, 28.31], [1.53, 2.66, 28.3], [3.05, 15.98, 30.2], [4.62, 2.66, 30.16], [-0.06, 15.98, 30.22], [1.53, 2.62, 30.14], [3.04, 1.77, 30.58], [4.69, 4.48, 30.44], [0.02, 1.76, 30.86], [-0.0, 7.1, 6.58], [1.44, 6.26, 7.51], [-0.0, 8.76, 7.51], [4.7, 6.27, 7.51], [3.07, 8.87, 7.65], [3.07, 5.32, 7.86], [1.62, 8.03, 8.2], [-0.0, 5.22, 8.2], [4.52, 8.04, 8.2], [3.07, 5.32, 9.91], [1.53, 7.98, 10.08], [-0.0, 5.33, 10.08], [-1.53, 7.98, 10.08], [-1.53, 9.77, 10.65], [-0.0, 7.1, 10.68], [1.52, 9.77, 10.65], [3.07, 7.09, 10.65], [-1.54, 9.76, 12.55], [0.0, 7.1, 12.55], [1.54, 9.76, 12.55], [3.07, 7.1, 12.55], [3.07, 5.32, 13.17], [1.54, 7.99, 13.17], [0.0, 5.32, 13.17], [4.61, 7.99, 13.17], [3.07, 5.32, 15.06], [1.54, 7.99, 15.06], [0.0, 5.32, 15.06], [4.61, 7.99, 15.06], [1.54, 6.21, 15.69], [0.0, 8.87, 15.69], [4.61, 6.21, 15.69], [3.07, 8.87, 15.69], [1.54, 6.21, 17.58], [0.0, 8.87, 17.58], [4.61, 6.21, 17.58], [3.07, 8.87, 17.58], [3.07, 5.32, 18.21], [1.54, 7.99, 18.21], [0.0, 5.32, 18.21], [4.61, 7.99, 18.21], [3.07, 5.32, 20.09], [1.54, 7.99, 20.09], [0.0, 5.32, 20.09], [4.61, 7.99, 20.09], [-1.54, 9.76, 20.72], [0.0, 7.1, 20.72], [1.54, 9.76, 20.72], [3.07, 7.1, 20.72], [-1.54, 9.76, 22.61], [0.0, 7.1, 22.61], [1.54, 9.76, 22.61], [3.07, 7.1, 22.61], [3.07, 5.32, 23.24], [1.54, 7.99, 23.24], [0.0, 5.32, 23.24], [4.61, 7.99, 23.24], [3.07, 5.32, 25.12], [1.54, 7.99, 25.12], [0.0, 5.32, 25.12], [4.61, 7.99, 25.12], [1.54, 6.21, 25.74], [-0.0, 8.87, 25.74], [4.62, 6.21, 25.75], [3.08, 8.88, 25.75], [1.55, 6.2, 27.63], [0.01, 8.87, 27.63], [4.63, 6.22, 27.63], [3.09, 8.88, 27.63], [3.08, 5.32, 28.24], [1.55, 7.98, 28.21], [0.03, 5.34, 28.29], [-1.52, 8.0, 28.28], [3.17, 5.38, 30.14], [1.57, 7.97, 30.07], [0.03, 5.37, 30.18], [-1.49, 7.99, 30.14], [0.02, 7.15, 30.81], [1.44, 9.7, 30.79], [3.14, 7.14, 30.46], [3.07, 12.42, 6.58], [-1.64, 11.59, 7.51], [3.07, 14.09, 7.51], [1.63, 11.59, 7.51], [-0.0, 14.2, 7.65], [-0.0, 10.65, 7.86], [-1.46, 13.36, 8.2], [3.07, 10.55, 8.2], [1.45, 13.36, 8.2], [-0.0, 10.65, 9.91], [-1.55, 13.3, 10.08], [3.07, 10.66, 10.08], [1.54, 13.3, 10.08], [1.55, 15.09, 10.65], [3.07, 12.42, 10.68], [-1.55, 15.09, 10.65], [-0.0, 12.41, 10.65], [1.54, 15.09, 12.55], [3.07, 12.42, 12.55], [-1.54, 15.09, 12.55], [0.0, 12.42, 12.55], [0.0, 10.65, 13.17], [-1.54, 13.31, 13.17], [3.07, 10.65, 13.17], [1.54, 13.31, 13.17], [0.0, 10.65, 15.06], [-1.54, 13.31, 15.06], [3.07, 10.65, 15.06], [1.54, 13.31, 15.06], [-1.54, 11.54, 15.69], [3.07, 14.2, 15.69], [1.54, 11.54, 15.69], [0.0, 14.2, 15.69], [-1.54, 11.54, 17.58], [3.07, 14.2, 17.58], [1.54, 11.54, 17.58], [0.0, 14.2, 17.58], [0.0, 10.65, 18.21], [-1.54, 13.31, 18.21], [3.07, 10.65, 18.21], [1.54, 13.31, 18.21], [0.0, 10.65, 20.09], [-1.54, 13.31, 20.09], [3.07, 10.65, 20.09], [1.54, 13.31, 20.09], [1.54, 15.09, 20.72], [3.07, 12.42, 20.72], [-1.54, 15.09, 20.72], [0.0, 12.42, 20.72], [1.54, 15.09, 22.61], [3.07, 12.42, 22.61], [-1.54, 15.09, 22.61], [0.0, 12.42, 22.61], [0.0, 10.65, 23.24], [-1.54, 13.31, 23.24], [3.07, 10.65, 23.24], [1.54, 13.31, 23.24], [0.0, 10.65, 25.12], [-1.54, 13.31, 25.12], [3.07, 10.65, 25.12], [1.54, 13.31, 25.12], [-1.54, 11.53, 25.75], [3.07, 14.2, 25.76], [1.54, 11.54, 25.76], [0.0, 14.2, 25.75], [-1.55, 11.52, 27.65], [3.07, 14.21, 27.66], [1.53, 11.54, 27.64], [-0.01, 14.2, 27.66], [-0.01, 10.63, 28.28], [-1.55, 13.3, 28.22], [3.06, 10.64, 28.3], [1.53, 13.32, 28.28], [0.01, 10.65, 30.11], [-1.54, 13.29, 30.17], [2.96, 10.66, 30.2], [1.5, 13.31, 30.17], [3.01, 12.42, 30.54], [-1.6, 15.11, 30.65], [0.03, 12.36, 30.56], [3.48, 1.72, 43.05], [0.41, 1.72, 43.55], [0.42, 1.71, 40.16], [3.49, 1.71, 39.95], [3.43, 1.71, 36.72], [0.37, 1.67, 37.04], [0.22, 1.78, 33.98], [3.31, 1.94, 33.47], [3.48, 8.11, 43.05], [0.41, 8.1, 43.55], [0.42, 8.1, 40.16], [3.49, 8.1, 39.95], [3.49, 8.08, 36.81], [0.42, 8.12, 36.88], [0.67, 8.2, 33.64], [3.58, 7.49, 33.69], [0.41, 4.91, 43.05], [3.48, 4.91, 43.55], [3.49, 4.9, 40.16], [0.42, 4.9, 39.95], [0.36, 4.89, 36.9], [3.42, 4.89, 36.96], [1.68, 4.42, 31.7], [-0.23, 4.91, 33.99], [-2.66, 14.5, 43.05], [0.41, 14.49, 43.55], [0.42, 14.49, 40.16], [-2.66, 14.49, 39.95], [-2.57, 14.45, 36.71], [0.49, 14.5, 36.87], [1.45, 15.04, 31.86], [-1.95, 14.67, 33.46], [0.41, 11.3, 43.05], [3.48, 11.3, 43.55], [3.49, 11.29, 40.16], [0.42, 11.29, 39.95], [0.45, 11.34, 36.61], [3.53, 11.28, 36.85], [-1.62, 9.84, 31.74], [0.63, 11.54, 33.55]], "largest_force_eV_per_A": 0.105}, "notes_on_the_results": {"warnings": ["The slab of SiC carries a field, by which its levels are put 0.15 eV lower at the interface than in its middle. The values are less sure for that.", "Alone, the slab of SiC has states deep in its gap, as a face that isn't fully reconstructed does. Its bare levels, the dipole and the work may therefore be far from a real surface's, and so may the line-up where the crystals hardly bond.", "The joined cell has rearranged, moving an atom of Nd in NdTe by 2.7 Å, and another search could end elsewhere.", "The crystals have begun to react or mix, and the values include that. These atoms have lost at least half of their shortest bonds to their own crystal, and are bonded to the other: 2 Nd of NdTe (from Te to C)."]}, "run_times": ["structure search with the learned potential PET-MAD and D3 (280 atoms): 1,160 s on 16 vCPUs (AMD EPYC).", "r²SCAN+rVV10 potentials and edges of a bulk crystal in our DFT code (8 atoms): 9 s on 16 vCPUs (AMD EPYC).", "HSE06 band edges of a bulk crystal in our DFT code (8 atoms): 6 s on 16 vCPUs (AMD EPYC).", "r²SCAN+rVV10 relaxation of a slab in our DFT code, 10 runs (40 to 280 atoms): 157 to 4,026 s each on 16 vCPUs (AMD EPYC, Intel Xeon).", "r²SCAN+rVV10 single point of a slab in our DFT code, 7 runs (40 to 280 atoms): 124 to 639 s each on 16 vCPUs (AMD EPYC, Intel Xeon)."]}